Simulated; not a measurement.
{"material": "amorphous Ge₁₉Sb₅Te₆₆.₉Se₉.₁", "family": "chalcogenide glasses", "design": {"Ge": 19, "As": 0, "Sb": 5, "Si": 0, "Ga": 0, "chalcogens": {"Te": 88, "Se": 12}}, "nominal_atomic_percent": {"Ge": 19, "Sb": 5, "Te": 66.88, "Se": 9.12}, "method": "One small cell of this glass, which a learned potential quenched from the melt. r²SCAN-D3 in the DFT code relaxed the atoms without spin, in a cell whose volume the potential had set, and HSE06 was run on the result. A gap lies between a cell's highest filled and lowest empty levels at Γ. The gap without tail states leaves about four orbitals per hundred atoms out of each band. The formation energy is from the elements' crystals, with no correction. The quench is many orders of magnitude faster than any real melt's, and the glass has no hydrogen or pores, so a deposited film may be denser or lighter. This composition may crystallise or unmix when it is really melted. In tests r²SCAN-D3 lowered the potential's resting cells by 20 to 75 meV/atom, so the potential's structures are approximate.", "check_against_measurements": "None of these values has been checked against measurements.", "atoms_in_the_cell": {"Ge": 15, "Sb": 4, "Se": 8, "Te": 53}, "shows_crystalline_order": false, "formation_energy_ev_per_atom": 0.029, "r2scan_gap_ev": 0.212, "r2scan_gap_without_tail_states_ev": 0.801, "hse06_gap_ev": 0.327, "hse06_gap_without_tail_states_ev": 1.039, "relaxation": {"converged": true, "steps": 17, "energy_change_ev": -1.779, "largest_force_left_ev_per_angstrom": 0.03}, "structure_from_the_learned_potential": {"cubic_cell_side_angstrom": 14.098, "positions_angstrom": {"Ge": [[10.825, 10.135, 0.732], [13.441, 3.154, 2.169], [2.103, 5.103, 0.838], [3.442, 2.886, 11.695], [10.754, 2.269, 4.694], [7.432, 4.579, 4.44], [1.703, 1.199, 10.79], [7.34, 1.139, 2.503], [4.344, 13.671, 4.431], [9.15, 7.824, 5.961], [10.866, 10.862, 4.488], [2.729, 8.879, 10.178], [10.64, 7.41, 9.116], [1.597, 12.734, 2.051], [6.595, 1.481, 12.838]], "Sb": [[5.228, 10.403, 1.902], [13.118, 9.211, 10.966], [13.597, 8.3, 6.532], [4.362, 7.377, 12.698]], "Se": [[1.732, 2.984, 1.868], [10.188, 11.782, 2.375], [0.712, 7.784, 9.503], [5.012, 1.375, 2.987], [4.539, 7.347, 10.083], [2.607, 9.305, 12.502], [4.975, 11.383, 4.311], [4.657, 2.515, 13.763]], "Te": [[9.614, 10.851, 12.631], [0.166, 11.916, 9.813], [1.427, 10.554, 5.647], [11.827, 8.39, 4.22], [4.933, 13.931, 6.958], [1.763, 2.622, 6.688], [12.418, 4.771, 0.41], [7.567, 13.766, 0.365], [8.445, 13.857, 4.452], [6.804, 9.007, 13.024], [1.213, 6.375, 5.263], [8.187, 7.118, 8.424], [11.187, 13.139, 12.21], [9.502, 2.542, 10.018], [8.219, 3.584, 2.121], [1.879, 12.836, 11.803], [12.905, 3.615, 9.464], [13.375, 1.839, 11.595], [11.552, 0.649, 6.742], [1.434, 4.326, 8.852], [3.159, 10.973, 8.665], [3.068, 8.559, 2.138], [8.15, 6.677, 13.856], [7.396, 11.183, 9.378], [13.362, 10.186, 0.125], [0.08, 6.701, 1.29], [2.01, 5.054, 12.283], [7.237, 7.171, 4.207], [1.509, 0.33, 8.244], [3.746, 12.382, 0.579], [11.959, 5.943, 7.393], [9.594, 13.862, 10.068], [4.787, 5.629, 7.299], [3.421, 7.838, 6.134], [5.881, 11.703, 11.611], [4.334, 6.096, 1.869], [5.688, 0.481, 10.565], [12.885, 3.995, 4.545], [5.564, 9.899, 7.683], [1.788, 0.058, 4.228], [9.163, 3.911, 6.301], [12.646, 12.543, 5.536], [9.984, 7.786, 1.532], [8.643, 3.133, 12.565], [11.417, 9.901, 8.742], [8.835, 10.504, 6.063], [7.381, 1.094, 6.652], [11.386, 6.878, 11.531], [0.069, 13.936, 0.255], [12.226, 0.866, 1.955], [0.352, 10.548, 2.883], [5.128, 3.159, 9.696], [4.972, 3.898, 5.151]]}}, "structure_relaxed_by_dft": {"cubic_cell_side_angstrom": 14.098, "positions_angstrom": {"Ge": [[10.842, 10.088, 0.438], [13.617, 3.015, 2.529], [2.279, 4.927, 1.162], [3.304, 3.051, 11.84], [10.954, 1.991, 4.846], [7.489, 4.235, 4.512], [1.585, 1.446, 10.848], [7.414, 0.871, 2.42], [4.3, 13.524, 4.382], [9.228, 7.741, 5.872], [10.846, 10.756, 4.381], [2.366, 8.884, 10.114], [10.422, 7.677, 9.036], [1.605, 12.434, 1.963], [6.431, 1.479, 12.876]], "Sb": [[5.614, 10.451, 1.796], [12.52, 9.614, 11.134], [13.59, 8.367, 6.785], [4.286, 7.659, 12.641]], "Se": [[1.905, 2.87, 2.306], [10.631, 11.783, 2.146], [0.228, 7.91, 9.848], [5.13, 1.206, 3.002], [3.97, 7.142, 10.05], [2.508, 9.529, 12.41], [5.224, 11.34, 4.223], [4.334, 2.165, 13.838]], "Te": [[9.962, 11.147, 12.263], [0.242, 12.026, 9.963], [1.611, 10.358, 5.46], [12.017, 8.391, 4.251], [4.85, 13.65, 6.898], [1.808, 3.099, 6.886], [12.711, 4.73, 0.774], [7.572, 13.639, 0.177], [8.623, 13.679, 4.359], [6.806, 9.18, 12.47], [1.246, 6.295, 5.387], [7.999, 7.177, 8.287], [11.675, 13.611, 11.907], [9.29, 2.963, 10.296], [8.329, 3.318, 2.165], [1.993, 13.088, 11.775], [12.705, 4.088, 9.443], [13.29, 2.11, 11.689], [11.55, 0.319, 6.907], [1.251, 4.773, 9.003], [3.069, 10.82, 8.49], [3.587, 8.354, 1.837], [7.782, 6.947, 13.971], [7.222, 11.418, 9.067], [13.295, 9.506, 13.974], [0.354, 6.611, 1.723], [1.915, 5.088, 12.644], [7.486, 6.804, 4.092], [1.851, 0.727, 8.302], [3.902, 12.309, 0.639], [11.805, 6.044, 7.424], [9.556, 0.229, 10.243], [4.939, 5.703, 7.071], [3.544, 7.802, 5.705], [5.758, 11.834, 11.31], [4.7, 5.788, 1.725], [5.739, 0.821, 10.437], [12.845, 3.953, 4.824], [5.583, 9.491, 7.926], [1.774, 13.955, 4.126], [9.228, 3.478, 6.379], [12.675, 12.328, 5.606], [9.558, 8.05, 1.613], [8.326, 3.352, 12.903], [11.343, 10.017, 8.253], [8.483, 10.291, 5.443], [7.399, 0.92, 6.39], [10.866, 7.26, 11.522], [0.122, 13.83, 0.248], [12.473, 0.693, 2.277], [0.437, 10.248, 2.927], [5.118, 3.551, 10.071], [5.039, 3.634, 5.314]]}}, "run_times": ["a learned potential's quench at 0.5 K/ps in LAMMPS, 4 melts to a run, 4 runs (399 to 401 atoms): 7,487 to 7,600 s each on 4 vCPUs (AMD EPYC).", "a learned potential's quench of 6 small cells in LAMMPS (79 atoms): 313 s on 4 vCPUs (AMD EPYC).", "r²SCAN-D3 relaxation, 6 runs (79 to 80 atoms): 140 to 1,309 s each on 16 vCPUs (AMD EPYC, Intel Xeon).", "r²SCAN-D3 single point, 6 runs (79 to 80 atoms): 14 to 25 s each on 16 vCPUs (AMD EPYC, Intel Xeon).", "HSE06 single point, 6 runs (79 to 80 atoms): 35 to 90 s each on 16 vCPUs (AMD EPYC, Intel Xeon)."]}